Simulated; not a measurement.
{"material": "P6₃/mmc WS₂(0001) on I-42d MgGeAs₂(110)", "family": "junctions of semiconductors and insulators", "design": {"substrate": "MgGeAs2", "film": "WS2", "fit": 1}, "method": "One abrupt interface between two stoichiometric slabs in vacuum, at 0 K, with the film strained to the substrate. Indices are on the axes of each space group's standard setting. Each crystal was relaxed beforehand in r²SCAN+rVV10 in VASP. The learned potential PET-MAD ranked its faces and endings, and with D3 chose the arrangement, and but for magnetic metals and some other magnets set the film's thinning and inner displacements and each slab's far face, which DFT holds as they are. r²SCAN+rVV10 in our DFT code (PAW, 480 eV, dipole correction) relaxed up to 6 Å on each side of the interface, and the same atoms of each slab alone, for up to three pairs of endings. The values are those of the pair with the highest work of separation less the cost of its two cuts, which is the potential's less what the bare slabs gain in DFT. Band edges are those of the unstrained bulk crystals in HSE06, plus any spin–orbit shift from r²SCAN in VASP, lined up by the atoms' potentials in each slab's middle, and followed to the interface along any field there.", "check_against_measurements": {"summary": "The valence offsets were compared with published measurements on 103 pairs, whatever face was measured, and the conduction offsets on 40, many of them derived from measured gaps. They were 0.91 and 0.93 eV off (root mean square). Half of the valence offsets were within 0.38 eV, but 19 missed by over 1 eV, and the worst by 3.9 eV. Sorted afterwards, those with a face that is said to be made neutral by a partly filled plane, or with a warning of a field, did no better than predicting no change, and those with a gap of over 6 eV were about 1.2 eV off. The work and the dipole are unchecked. About a fifth of the library was added after this comparison: most of its magnets, ordered alloys and semimetals, every crystal of over 24 atoms, and those with Pr, Nd or a noble gas.", "properties": {"valence offset": {"bar": "missed, with a mean error in a change of 0.92 eV, against a bar of 0.35 and 1.76 for predicting no change", "least_change_taken_as_resolved": "0.95 eV"}, "conduction offset": {"bar": "missed, with a mean error in a change of 0.70 eV, against a bar of 0.35 and 1.42 for predicting no change", "least_change_taken_as_resolved": "0.95 eV"}}}, "known_limit": "Our DFT code often warns that a k-mesh, which is shifted off Γ, lacks the crystal's symmetry. For 107 bulk crystals with that warning, the HSE06 gaps were within 0.1 eV of VASP's. Its effect on the slabs is untested.", "warnings": ["Nothing tests how far the two crystals would react in time, or whether this interface could be grown. Other faces, endings or oxygen contents can give very different values."], "substrate": {"formula": "MgGeAs2", "space_group": "I-42d", "lattice_lengths_A": [5.944, 5.944, 11.071], "face": "(110)", "cells_in_the_ending": 1, "outer_planes_before_relaxing": "MgGeAs₂, MgGeAs₂ at 2.2 Å", "on_the_relaxed_bare_face": "each element's outermost atom lies at a depth of 0.0 Å for As, 0.8 Å for Mg and 0.9 Å for Ge", "hse06_gap_eV": 1.51, "r2scan_rvv10_gap_without_spin_orbit_coupling_eV": 1.25, "spin_orbit_coupling_included": true, "bare_ionisation_energy_eV": 5.35, "bare_electron_affinity_eV": 3.84}, "film": {"formula": "WS2", "space_group": "P6_3/mmc", "lattice_lengths_A": [3.167, 3.167, 12.419], "face": "(0001)", "cells_in_the_ending": 1, "outer_planes_before_relaxing": "S, W at 1.6 Å", "on_the_relaxed_bare_face": "each element's outermost atom lies at a depth of 0.0 Å for S and 1.6 Å for W", "note": "The lattice lengths are the unstrained crystal's, and the bare levels the strained film's.", "hse06_gap_eV": 1.5, "r2scan_rvv10_gap_without_spin_orbit_coupling_eV": 1.11, "spin_orbit_coupling_included": true, "bare_ionisation_energy_eV": 5.37, "bare_electron_affinity_eV": 3.87}, "fit": "11 cells of WS₂(0001) on 2 of MgGeAs₂(110), with [5-4-10] along [1-10], in 93.1 Å² and 220 atoms; the film is strained by +1.8% and −4.4% in the plane and +1.4% along its normal", "values": {"valence_offset_eV": -0.08, "conduction_offset_eV": -0.09, "work_of_separation_J_per_m2": 0.24, "shortest_distance_across_A": 3.0, "interface_dipole_eV": -0.06, "alignment": "between types I and II, as the two valence edges are nearly level"}, "standard_errors": {}, "definitions": {"valence_offset_eV": "The film's valence edge less the substrate's.", "conduction_offset_eV": "The film's conduction edge less the substrate's.", "work_of_separation_J_per_m2": "The energy to part the interface into two relaxed slabs, with the film still strained.", "shortest_distance_across_A": "The shortest distance between an atom of the substrate and one of the film.", "interface_dipole_eV": "How far joining raises the film's levels against the substrate's, from where a common vacuum level puts them."}, "search": ["the learned potential PET-MAD, with D3's dispersion, relaxed 32 placings, and has a work of separation of 0.29 J/m² for this one", "MgGeAs₂ ends, before relaxing and in one cell of its face, in MgGeAs₂, MgGeAs₂ at 2.2 Å", "WS₂ ends, before relaxing and in one cell of its face, in S, W at 1.6 Å"], "other_endings": [], "bonding": "shortest distance across 3.00 Å (S–As, the film's atom first); contacts within 1.17 times their covalent radii and 0.7 Å of both atoms' shortest: none", "structure": {"cell_A": [[5.084, 6.695, 0.0], [-8.817, 6.695, 0.0], [0.0, 0.0, 60.48]], "symbols": "As Mg Ge As As Mg Ge As As Mg Ge As As Mg Ge As As Mg Ge As As Mg Ge As As Mg Ge As As Mg Ge As As Mg Ge As As Mg Ge As As Mg Ge As As Mg Ge As As Mg Ge As As Mg Ge As As Mg Ge As As Mg Ge As As Mg Ge As As Mg Ge As As Mg Ge As As Mg Ge As As Mg Ge As As Mg Ge As S W S S W S S W S S W S S W S S W S S W S S W S S W S S W S S W S S W S S W S S W S S W S S W S S W S S W S S W S S W S S W S S W S S W S S W S S W S S W S S W S S W S S W S S W S S W S S W S S W S S W S S W S S W S S W S S W S S W S S W S S W S S W S S W S S W S", "substrate_atoms": 88, "positions_from_the_learned_potential_A": [[-6.35, 7.33, 7.06], [-6.0, 9.78, 7.83], [-1.38, 6.54, 7.92], [-3.6, 10.88, 7.43], [-2.93, 7.57, 9.43], [1.56, 6.7, 9.45], [-0.91, 3.31, 9.55], [1.39, 4.11, 9.72], [-3.94, 10.78, 11.57], [-1.88, 6.69, 11.69], [-6.25, 10.05, 11.7], [-6.37, 7.61, 11.75], [1.5, 4.27, 13.68], [-0.93, 3.35, 13.78], [1.61, 6.7, 13.78], [-3.03, 7.45, 13.89], [-6.51, 7.45, 15.78], [-6.28, 10.04, 15.88], [-1.87, 6.7, 15.88], [-3.84, 10.96, 15.99], [-2.91, 7.61, 17.88], [1.61, 6.7, 17.99], [-0.93, 3.35, 17.99], [1.38, 4.1, 18.09], [-3.96, 10.8, 19.98], [-1.87, 6.7, 20.09], [-6.28, 10.04, 20.09], [-6.38, 7.61, 20.19], [1.5, 4.27, 22.09], [-0.93, 3.35, 22.19], [1.61, 6.7, 22.19], [-3.03, 7.45, 22.29], [-6.53, 7.46, 24.16], [2.52, 3.38, 24.29], [-1.87, 6.67, 24.3], [-3.85, 10.96, 24.38], [-2.9, 7.59, 26.3], [1.6, 6.77, 26.43], [-0.93, 3.36, 26.44], [1.39, 4.18, 26.53], [-3.82, 10.57, 28.5], [-8.57, 6.52, 28.36], [-5.99, 9.65, 27.96], [-6.19, 7.52, 28.75], [0.6, 7.33, 7.06], [0.95, 9.78, 7.83], [-8.33, 6.54, 7.92], [-1.73, 4.19, 7.43], [-1.06, 0.88, 9.43], [-5.39, 6.7, 9.45], [-2.78, 10.01, 9.55], [-0.48, 10.81, 9.72], [-2.07, 4.09, 11.57], [5.07, 6.69, 11.69], [-4.39, 3.35, 11.7], [0.58, 7.61, 11.75], [-5.45, 4.27, 13.68], [-2.8, 10.04, 13.78], [-5.34, 6.7, 13.78], [3.92, 7.45, 13.89], [0.44, 7.45, 15.78], [0.68, 10.04, 15.88], [-3.73, 13.39, 15.88], [-1.97, 4.27, 15.99], [-1.04, 0.92, 17.88], [-5.34, 6.7, 17.99], [-2.8, 10.04, 17.99], [-0.49, 10.8, 18.09], [-2.1, 4.1, 19.98], [-3.73, 13.39, 20.09], [0.68, 10.04, 20.09], [0.57, 7.61, 20.19], [-5.45, 4.27, 22.09], [-2.8, 10.04, 22.19], [-5.34, 6.7, 22.19], [3.92, 7.45, 22.29], [0.44, 7.45, 24.18], [-4.4, 3.36, 24.28], [5.06, 6.69, 24.31], [-1.95, 4.24, 24.41], [-1.02, 0.9, 26.34], [-5.36, 6.77, 26.39], [-2.78, 10.03, 26.37], [-0.52, 10.89, 26.48], [-2.06, 3.92, 28.54], [-1.87, 6.61, 28.54], [0.89, 9.64, 27.93], [0.6, 7.52, 28.74], [2.2, 6.83, 53.42], [2.49, 5.01, 51.85], [2.21, 6.82, 50.27], [2.45, 5.02, 47.22], [2.16, 6.84, 45.65], [2.45, 5.02, 44.07], [2.16, 6.84, 40.93], [2.44, 5.02, 39.35], [2.16, 6.84, 37.78], [2.4, 5.02, 34.74], [2.11, 6.83, 33.16], [2.38, 5.02, 31.57], [-0.79, 6.22, 53.42], [-0.5, 4.4, 51.85], [-0.78, 6.21, 50.27], [-0.54, 4.41, 47.22], [-0.83, 6.23, 45.65], [-0.54, 4.41, 44.07], [-0.83, 6.23, 40.93], [-0.55, 4.41, 39.35], [-0.83, 6.23, 37.78], [-0.61, 4.42, 34.74], [-0.89, 6.22, 33.16], [-0.59, 4.41, 31.58], [-1.83, 3.17, 53.42], [-1.55, 1.36, 51.85], [-1.83, 3.17, 50.27], [-1.59, 1.37, 47.22], [-1.87, 3.18, 45.65], [-1.59, 1.37, 44.07], [-1.88, 3.19, 40.93], [-1.59, 1.37, 39.35], [-1.88, 3.18, 37.78], [-1.65, 1.38, 34.74], [-1.93, 3.18, 33.15], [-1.65, 1.37, 31.57], [-2.73, 8.65, 53.42], [-2.44, 6.84, 51.85], [-2.73, 8.65, 50.27], [-2.48, 6.84, 47.22], [-2.77, 8.66, 45.65], [-2.48, 6.84, 44.07], [-2.78, 8.66, 40.93], [-2.49, 6.85, 39.35], [-2.78, 8.66, 37.78], [-2.56, 6.86, 34.71], [-2.83, 8.67, 33.12], [-2.53, 6.84, 31.53], [-3.78, 5.61, 53.42], [-3.49, 3.79, 51.85], [-3.77, 5.61, 50.27], [-3.53, 3.8, 47.22], [-3.82, 5.62, 45.65], [-3.53, 3.8, 44.07], [-3.82, 5.62, 40.93], [-3.54, 3.8, 39.35], [-3.82, 5.62, 37.78], [-3.59, 3.81, 34.72], [-3.87, 5.62, 33.13], [-3.59, 3.79, 31.57], [0.26, 9.26, 53.42], [0.55, 7.44, 51.85], [0.26, 9.26, 50.27], [0.51, 7.45, 47.22], [0.22, 9.27, 45.65], [0.51, 7.45, 44.07], [0.21, 9.27, 40.93], [0.5, 7.45, 39.35], [0.21, 9.27, 37.78], [0.44, 7.46, 34.73], [0.15, 9.28, 33.15], [0.45, 7.45, 31.63], [-4.67, 11.09, 53.42], [-4.38, 9.27, 51.85], [-4.67, 11.08, 50.27], [-4.43, 9.28, 47.22], [-4.71, 11.1, 45.65], [-4.43, 9.28, 44.07], [-4.72, 11.1, 40.93], [-4.43, 9.28, 39.35], [-4.72, 11.1, 37.78], [-4.49, 9.29, 34.71], [-4.78, 11.1, 33.13], [-4.51, 9.28, 31.57], [-5.72, 8.04, 53.42], [-5.43, 6.23, 51.85], [-5.72, 8.04, 50.27], [-5.47, 6.24, 47.22], [-5.76, 8.05, 45.65], [-5.47, 6.24, 44.07], [-5.76, 8.05, 40.93], [-5.48, 6.24, 39.35], [-5.77, 8.05, 37.78], [-5.53, 6.24, 34.71], [-5.82, 8.05, 33.15], [-5.54, 6.22, 31.57], [-1.68, 11.69, 53.42], [-1.39, 9.88, 51.85], [-1.68, 11.69, 50.27], [-1.44, 9.89, 47.22], [-1.72, 11.7, 45.65], [-1.44, 9.89, 44.07], [-1.73, 11.71, 40.93], [-1.44, 9.89, 39.35], [-1.73, 11.7, 37.78], [-1.51, 9.9, 34.71], [-1.79, 11.71, 33.14], [-1.49, 9.9, 31.56], [1.16, 3.78, 53.42], [1.44, 1.97, 51.85], [1.16, 3.78, 50.27], [1.4, 1.98, 47.22], [1.12, 3.79, 45.65], [1.4, 1.98, 44.07], [1.11, 3.79, 40.93], [1.4, 1.98, 39.35], [1.11, 3.79, 37.78], [1.34, 1.98, 34.73], [1.06, 3.8, 33.17], [1.33, 2.0, 31.59], [0.11, 0.74, 53.42], [-3.34, 12.31, 51.85], [0.11, 0.74, 50.27], [-3.38, 12.32, 47.22], [0.07, 0.75, 45.65], [-3.38, 12.32, 44.07], [0.06, 0.75, 40.93], [-3.38, 12.32, 39.35], [0.06, 0.75, 37.78], [-3.45, 12.32, 34.72], [0.0, 0.76, 33.16], [-3.44, 12.35, 31.57]], "relaxed_positions_A": [[-6.35, 7.33, 7.06], [-6.0, 9.78, 7.83], [-1.38, 6.54, 7.92], [-3.6, 10.88, 7.43], [-2.93, 7.57, 9.43], [1.56, 6.7, 9.45], [-0.91, 3.31, 9.55], [1.39, 4.11, 9.72], [-3.94, 10.78, 11.57], [-1.88, 6.69, 11.69], [-6.25, 10.05, 11.7], [-6.37, 7.61, 11.75], [1.5, 4.27, 13.68], [-0.93, 3.35, 13.78], [1.61, 6.7, 13.78], [-3.03, 7.45, 13.89], [-6.51, 7.45, 15.78], [-6.28, 10.04, 15.88], [-1.87, 6.7, 15.88], [-3.84, 10.96, 15.99], [-2.91, 7.61, 17.88], [1.61, 6.7, 17.99], [-0.93, 3.35, 17.99], [1.38, 4.1, 18.09], [-3.96, 10.8, 19.98], [-1.87, 6.7, 20.09], [-6.28, 10.04, 20.09], [-6.38, 7.61, 20.19], [1.5, 4.27, 22.09], [-0.93, 3.35, 22.19], [1.61, 6.7, 22.19], [-3.03, 7.45, 22.29], [-6.51, 7.46, 24.18], [2.53, 3.37, 24.29], [-1.86, 6.67, 24.27], [-3.83, 10.95, 24.38], [-2.89, 7.61, 26.25], [1.61, 6.81, 26.39], [-0.91, 3.35, 26.4], [1.38, 4.2, 26.52], [-3.82, 10.58, 28.49], [-8.52, 6.51, 28.2], [-6.01, 9.66, 27.96], [-6.19, 7.53, 28.79], [0.6, 7.33, 7.06], [0.95, 9.78, 7.83], [-8.33, 6.54, 7.92], [-1.73, 4.19, 7.43], [-1.06, 0.88, 9.43], [-5.39, 6.7, 9.45], [-2.78, 10.01, 9.55], [-0.48, 10.81, 9.72], [-2.07, 4.09, 11.57], [5.07, 6.69, 11.69], [-4.39, 3.35, 11.7], [0.58, 7.61, 11.75], [-5.45, 4.27, 13.68], [-2.8, 10.04, 13.78], [-5.34, 6.7, 13.78], [3.92, 7.45, 13.89], [0.44, 7.45, 15.78], [0.68, 10.04, 15.88], [-3.73, 13.39, 15.88], [-1.97, 4.27, 15.99], [-1.04, 0.92, 17.88], [-5.34, 6.7, 17.99], [-2.8, 10.04, 17.99], [-0.49, 10.8, 18.09], [-2.1, 4.1, 19.98], [-3.73, 13.39, 20.09], [0.68, 10.04, 20.09], [0.57, 7.61, 20.19], [-5.45, 4.27, 22.09], [-2.8, 10.04, 22.19], [-5.34, 6.7, 22.19], [3.92, 7.45, 22.29], [0.43, 7.47, 24.17], [-4.41, 3.39, 24.29], [5.09, 6.68, 24.27], [-1.95, 4.25, 24.39], [-1.01, 0.92, 26.26], [-5.35, 6.8, 26.42], [-2.78, 10.04, 26.38], [-0.5, 10.89, 26.52], [-1.99, 3.87, 28.51], [-1.64, 6.52, 28.25], [0.93, 9.62, 27.95], [0.74, 7.49, 28.75], [2.18, 6.78, 53.61], [2.46, 4.97, 52.03], [2.18, 6.78, 50.46], [2.42, 4.98, 47.41], [2.13, 6.79, 45.83], [2.42, 4.98, 44.26], [2.13, 6.79, 41.11], [2.41, 4.98, 39.54], [2.13, 6.79, 37.96], [2.38, 5.01, 34.84], [2.09, 6.83, 33.27], [2.36, 5.02, 31.68], [-0.81, 6.17, 53.61], [-0.53, 4.36, 52.03], [-0.81, 6.17, 50.46], [-0.57, 4.37, 47.41], [-0.85, 6.18, 45.83], [-0.57, 4.37, 44.26], [-0.86, 6.19, 41.11], [-0.57, 4.37, 39.54], [-0.86, 6.18, 37.96], [-0.62, 4.4, 34.85], [-0.91, 6.21, 33.28], [-0.61, 4.41, 31.69], [-1.86, 3.13, 53.61], [-1.57, 1.32, 52.03], [-1.86, 3.13, 50.46], [-1.62, 1.32, 47.41], [-1.9, 3.14, 45.83], [-1.62, 1.32, 44.26], [-1.91, 3.14, 41.11], [-1.62, 1.33, 39.54], [-1.91, 3.14, 37.96], [-1.67, 1.36, 34.84], [-1.95, 3.17, 33.26], [-1.67, 1.36, 31.68], [-2.76, 8.61, 53.61], [-2.47, 6.79, 52.03], [-2.75, 8.61, 50.46], [-2.51, 6.8, 47.41], [-2.8, 8.62, 45.83], [-2.51, 6.8, 44.26], [-2.8, 8.62, 41.11], [-2.52, 6.8, 39.54], [-2.8, 8.62, 37.96], [-2.57, 6.84, 34.84], [-2.85, 8.65, 33.25], [-2.55, 6.83, 31.67], [-3.8, 5.57, 53.61], [-3.52, 3.75, 52.03], [-3.8, 5.56, 50.46], [-3.56, 3.76, 47.41], [-3.84, 5.58, 45.83], [-3.56, 3.76, 44.26], [-3.85, 5.58, 41.11], [-3.56, 3.76, 39.54], [-3.85, 5.58, 37.96], [-3.61, 3.8, 34.84], [-3.89, 5.6, 33.26], [-3.61, 3.79, 31.68], [0.23, 9.22, 53.61], [0.52, 7.4, 52.03], [0.24, 9.22, 50.46], [0.48, 7.41, 47.41], [0.19, 9.23, 45.83], [0.48, 7.41, 44.26], [0.19, 9.23, 41.11], [0.47, 7.41, 39.54], [0.19, 9.23, 37.96], [0.43, 7.45, 34.86], [0.14, 9.26, 33.27], [0.42, 7.44, 31.74], [-4.7, 11.04, 53.61], [-4.41, 9.23, 52.03], [-4.7, 11.04, 50.46], [-4.45, 9.24, 47.41], [-4.74, 11.05, 45.83], [-4.45, 9.24, 44.26], [-4.75, 11.06, 41.11], [-4.46, 9.24, 39.54], [-4.75, 11.05, 37.96], [-4.51, 9.27, 34.83], [-4.79, 11.08, 33.25], [-4.52, 9.26, 31.68], [-5.75, 8.0, 53.61], [-5.46, 6.18, 52.03], [-5.74, 8.0, 50.46], [-5.5, 6.19, 47.41], [-5.79, 8.01, 45.83], [-5.5, 6.19, 44.26], [-5.79, 8.01, 41.11], [-5.51, 6.2, 39.54], [-5.79, 8.01, 37.96], [-5.56, 6.22, 34.84], [-5.84, 8.04, 33.26], [-5.55, 6.22, 31.69], [-1.71, 11.65, 53.61], [-1.42, 9.84, 52.03], [-1.71, 11.65, 50.46], [-1.46, 9.85, 47.41], [-1.75, 11.66, 45.83], [-1.46, 9.85, 44.26], [-1.76, 11.66, 41.11], [-1.47, 9.85, 39.54], [-1.76, 11.66, 37.96], [-1.53, 9.88, 34.84], [-1.8, 11.69, 33.26], [-1.51, 9.88, 31.67], [1.13, 3.74, 53.61], [1.42, 1.92, 52.03], [1.13, 3.74, 50.46], [1.37, 1.93, 47.41], [1.09, 3.75, 45.83], [1.37, 1.93, 44.26], [1.08, 3.75, 41.11], [1.37, 1.93, 39.54], [1.08, 3.75, 37.96], [1.32, 1.97, 34.84], [1.04, 3.78, 33.27], [1.31, 1.98, 31.7], [0.08, 0.7, 53.61], [-3.36, 12.27, 52.03], [0.08, 0.69, 50.46], [-3.41, 12.28, 47.41], [0.04, 0.71, 45.83], [-3.41, 12.28, 44.26], [0.03, 0.71, 41.11], [-3.41, 12.28, 39.54], [0.03, 0.71, 37.96], [-3.46, 12.31, 34.83], [-0.01, 0.74, 33.27], [-3.46, 12.32, 31.68]], "largest_force_eV_per_A": 0.031}, "run_times": ["structure search with the learned potential PET-MAD and D3 (220 atoms): 345 s on 16 vCPUs (AMD EPYC).", "r²SCAN+rVV10 potentials and edges of a bulk crystal in our DFT code, 2 runs (6 to 8 atoms): 6 to 7 s each on 16 vCPUs (AMD EPYC).", "HSE06 band edges of a bulk crystal in our DFT code, 2 runs (6 to 8 atoms): 10 to 21 s each on 16 vCPUs (AMD EPYC).", "r²SCAN+rVV10 relaxation of a slab in our DFT code, 3 runs (88 to 220 atoms): 127 to 719 s each on 16 vCPUs (Intel Xeon).", "r²SCAN+rVV10 single point of a slab in our DFT code, 3 runs (88 to 220 atoms): 95 to 537 s each on 16 vCPUs (Intel Xeon)."]}